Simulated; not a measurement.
{"formula": "Cs2PdAt6", "space_group": "Fm-3m", "property": "orbital make-up of the electronic states", "method": {"name": "r²SCAN+rVV10, with Löwdin's projections of the states", "program": "our DFT code", "known_error": "In our tests on 61 crystals, our DFT code and VASP agreed within 0.05 eV on a centre and 1 point on a share nine times in ten, but another choice of orbitals often changes a share by 10 to 60% of itself, and typically moves a centre by 0.1 eV, or by 0.3 for an early metal's d and 0.7 for a metal's p."}, "notes": ["Our DFT code projects the states on free atoms' orbitals, made orthogonal by Löwdin's method, and our own script averages over energy, so counts and shares are approximate.", "A shell's centre is the mean energy of the middle 80% of its filled states, over all its element's atoms, and its marks are the means around their 10% and 90% points. Its count includes its share of the bonds, so a formally empty shell has one too.", "Energies are from the Fermi level, and states are counted down to −12 eV, or −17 for Cs 5p and At 6p. A shell may have gaps between its marks, so its centre is a mean and needn't be a level. Weight in a distant band can pull a mark far out, and the centre too.", "Densities of states are of both spins, and are converged to about 5%, except beside narrow peaks and in dips. Those at the Fermi level are averaged over about 0.1 eV, so beside a steep edge they take in its tail.", "The empty d shell of Cs isn't projected on, though those of Ca, Sr and Ba are. So the other atoms' figures take in part of that weight, and can read up to about a fifth higher than they would beside one of those three.", "The rest of the states lies in shells that aren't named, such as most elements' outer s, or in no orbital, as between the atoms. Most metals' empty p shells aren't projected on, so their neighbours' counts and shares take in part of that weight.", "These states are calculated without spin–orbit coupling, which would split At 6p and Cs 5p.", "The remaining notes are on the crystal's structure and ground state.", "Nearly all the compounds of At from which the hull is built are copies of like elements' compounds, so a missing competing phase is likelier than usual.", "Spin–orbit coupling, left out unless a result names it, is strong in At. In our r²SCAN tests it raised four astatides' formation energies by 0.2 eV per At atom, lowered KAtF₄'s by as much, and narrowed the astatides' gaps by up to 0.9 eV."], "values": {"filled_shells": {"Cs 5p": {"electrons_per_atom": 6.0, "centre_eV": -7.89, "lower_mark_eV": -7.9, "upper_mark_eV": -7.9}, "Pd 4d": {"electrons_per_atom": 8.9, "centre_eV": -3.35, "lower_mark_eV": -4.1, "upper_mark_eV": -1.5}, "At 6p": {"electrons_per_atom": 5.3, "centre_eV": -1.71, "lower_mark_eV": -3.8, "upper_mark_eV": -0.4}}, "states_at_the_fermi_level_per_eV_per_atom": 0.33, "mean_states_per_eV_per_atom_in_ranges_from_the_fermi_level": {"−1.5 to 0 eV": 1.23, "−0.3 to 0 eV": 0.66, "0 to 0.3 eV": 0.2, "0 to 1.5 eV": 0.3}, "shares_at_the_fermi_level_percent": {"At 6p": 93, "Pd 4d": 5, "the rest": 1}, "states_at_the_fermi_level_per_eV_per_atom_of_its_element": {"Pd 4d": 0.15, "At 6p": 0.47}}, "structure": {"cell": {"a": 11.502}, "sites": [["Cs", "8c", 0.25, 0.25, 0.25], ["Pd", "4a", 0, 0, 0], ["At", "24e", 0.2442, 0, 0]], "relaxed_in": "r²SCAN+rVV10", "starting_structure": "a guess, made by putting other elements into another crystal's structure, with its cell estimated from like compounds, by learned potentials and a fit to DFT's volumes"}, "ground_state": {"method": "r²SCAN+rVV10", "program": "our DFT code", "energy_above_hull_meV_per_atom": 0, "magnetic_order": "none"}, "notes_on_the_results": {"notes": ["Within 1.5 eV of the Fermi level the density of states, per eV and atom and averaged over about 0.1 eV, is highest (1.70) at −1.05 eV. It stays above half of that from −2.03 to −0.23 eV, which reaches beyond those 1.5 eV. Within 1.5 eV of the Fermi level it is lowest (0.000) at the upper end of that range."]}, "run_times": {"this_property": ["Our DFT code, r²SCAN+rVV10 single point with density of states (9 atoms, 6×6×6 k-mesh, 10×10×10 k-mesh for the density of states): 73 s on 16 vCPUs (Intel Xeon)."]}}